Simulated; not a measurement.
{"material": "P4₂/mnm MgF₂(100) on Fm-3m ScN(100)", "family": "junctions of semiconductors and insulators", "design": {"substrate": "ScN", "film": "MgF2", "fit": 1}, "method": "One abrupt interface between two stoichiometric slabs in vacuum, at 0 K, with the film strained to the substrate. Indices are on the axes of each space group's standard setting. Each crystal was relaxed beforehand in r²SCAN+rVV10 in VASP. The learned potential PET-MAD ranked its faces and endings, and with D3 chose the arrangement, and but for magnetic metals and some other magnets set the film's thinning and inner displacements and each slab's far face, which DFT holds as they are. r²SCAN+rVV10 in our DFT code (PAW, 480 eV, dipole correction) relaxed up to 6 Å on each side of the interface, and the same atoms of each slab alone, for up to three pairs of endings. The values are those of the pair with the highest work of separation less the cost of its two cuts, which is the potential's less what the bare slabs gain in DFT. Band edges are those of the unstrained bulk crystals in HSE06, plus any spin–orbit shift from r²SCAN in VASP, lined up by the atoms' potentials in each slab's middle, and followed to the interface along any field there.", "check_against_measurements": {"summary": "The valence offsets were compared with published measurements on 103 pairs, whatever face was measured, and the conduction offsets on 40, many of them derived from measured gaps. They were 0.91 and 0.93 eV off (root mean square). Half of the valence offsets were within 0.38 eV, but 19 missed by over 1 eV, and the worst by 3.9 eV. Sorted afterwards, those with a face that is said to be made neutral by a partly filled plane, or with a warning of a field, did no better than predicting no change, and those with a gap of over 6 eV were about 1.2 eV off. The work and the dipole are unchecked. About a fifth of the library was added after this comparison: most of its magnets, ordered alloys and semimetals, every crystal of over 24 atoms, and those with Pr, Nd or a noble gas.", "properties": {"valence offset": {"bar": "missed, with a mean error in a change of 0.92 eV, against a bar of 0.35 and 1.76 for predicting no change", "least_change_taken_as_resolved": "0.95 eV"}, "conduction offset": {"bar": "missed, with a mean error in a change of 0.70 eV, against a bar of 0.35 and 1.42 for predicting no change", "least_change_taken_as_resolved": "0.95 eV"}}}, "known_limit": "Our DFT code often warns that a k-mesh, which is shifted off Γ, lacks the crystal's symmetry. For 107 bulk crystals with that warning, the HSE06 gaps were within 0.1 eV of VASP's. Its effect on the slabs is untested.", "warnings": ["Nothing tests how far the two crystals would react in time, or whether this interface could be grown. Other faces, endings or oxygen contents can give very different values."], "caution": "Some of these results are doubtful; see the notes after them.", "substrate": {"formula": "ScN", "space_group": "Fm-3m", "lattice_lengths_A": [4.503, 4.503, 4.503], "face": "(100)", "cells_in_the_ending": 1, "outer_planes_before_relaxing": "ScN, ScN at 2.3 Å", "on_the_relaxed_bare_face": "each element's outermost atom lies at a depth of 0.0 Å for N and 0.0 Å for Sc", "hse06_gap_eV": 0.92, "r2scan_rvv10_gap_without_spin_orbit_coupling_eV": 0.32, "spin_orbit_coupling_included": false, "bare_ionisation_energy_eV": 4.22, "bare_electron_affinity_eV": 3.3}, "film": {"formula": "MgF2", "space_group": "P4_2/mnm", "lattice_lengths_A": [4.586, 4.586, 3.027], "face": "(100)", "cells_in_the_ending": 1, "outer_planes_before_relaxing": "F, Mg at 0.9 Å, F at 1.8 Å, F at 2.3 Å", "on_the_relaxed_bare_face": "each element's outermost atom lies at a depth of 0.0 Å for F and 1.0 Å for Mg", "note": "The lattice lengths are the unstrained crystal's, and the bare levels the strained film's.", "hse06_gap_eV": 9.63, "r2scan_rvv10_gap_without_spin_orbit_coupling_eV": 8.14, "spin_orbit_coupling_included": false, "bare_ionisation_energy_eV": 11.57, "bare_electron_affinity_eV": 1.94}, "fit": "3 cells of MgF₂(100) on 4 of ScN(100), with [010] along [001], in 40.6 Å² and 152 atoms; the film is strained by −0.8% and −1.8% in the plane and +1.6% along its normal", "values": {"valence_offset_eV": -6.27, "conduction_offset_eV": 2.43, "work_of_separation_J_per_m2": 0.69, "shortest_distance_across_A": 2.16, "interface_dipole_eV": 1.07, "alignment": "straddling (type I), with the lower conduction edge in ScN and the higher valence edge in ScN"}, "standard_errors": {}, "definitions": {"valence_offset_eV": "The film's valence edge less the substrate's.", "conduction_offset_eV": "The film's conduction edge less the substrate's.", "work_of_separation_J_per_m2": "The energy to part the interface into two relaxed slabs, with the film still strained.", "shortest_distance_across_A": "The shortest distance between an atom of the substrate and one of the film.", "interface_dipole_eV": "How far joining raises the film's levels against the substrate's, from where a common vacuum level puts them."}, "search": ["the learned potential PET-MAD, with D3's dispersion, relaxed 32 placings, and has a work of separation of 0.73 J/m² for this one", "ScN ends, before relaxing and in one cell of its face, in ScN, ScN at 2.3 Å", "MgF₂ ends, before relaxing and in one cell of its face, in F, Mg at 0.9 Å, F at 1.8 Å, F at 2.3 Å"], "other_endings": [], "bonding": "shortest distance across 2.16 Å (F–Sc, the film's atom first); contacts within 1.17 times their covalent radii and 0.7 Å of both atoms' shortest: F–Sc 7.4 per nm² at 2.16–2.26 Å, Mg–N 2.5 per nm² at 2.31 Å", "structure": {"cell_A": [[3.184, 3.184, 0.0], [-6.369, 6.369, 0.0], [0.0, 0.0, 53.76]], "symbols": "Sc N Sc N Sc N Sc N Sc N Sc N Sc N Sc N Sc N Sc N Sc N Sc N Sc N Sc N Sc N Sc N Sc N Sc N Sc N Sc N Sc N Sc N Sc N Sc N Sc N Sc N Sc N Sc N Sc N Sc N Sc N Sc N Sc N Sc N Sc N Sc N Sc N Sc N Sc N Sc N F Mg F F Mg F F Mg F F Mg F F Mg F F Mg F F Mg F F Mg F F Mg F F Mg F F Mg F F Mg F F Mg F F Mg F F Mg F F Mg F F Mg F F Mg F F Mg F F Mg F F Mg F F Mg F F Mg F F Mg F", "substrate_atoms": 80, "positions_from_the_learned_potential_A": [[-1.59, 4.78, 6.55], [0.0, 6.37, 6.52], [-3.18, 3.18, 8.72], [-1.59, 4.78, 8.71], [-1.59, 4.78, 10.94], [-3.18, 3.18, 10.94], [-3.18, 3.18, 13.19], [-1.59, 4.78, 13.19], [-1.59, 4.78, 15.44], [-3.18, 3.18, 15.44], [-3.18, 3.18, 17.7], [-1.59, 4.78, 17.7], [-1.59, 4.78, 19.95], [-3.18, 3.18, 19.95], [-0.0, 6.37, 22.17], [-1.59, 4.78, 22.15], [-1.59, 4.77, 24.42], [-0.01, 6.36, 24.4], [-3.18, 3.19, 26.61], [-1.64, 4.74, 26.56], [-1.59, 7.96, 6.55], [-3.18, 6.37, 6.52], [-3.18, 6.37, 8.72], [-1.59, 7.96, 8.71], [-4.78, 4.78, 10.94], [-3.18, 6.37, 10.94], [-3.18, 6.37, 13.19], [-4.78, 4.78, 13.19], [-1.59, 7.96, 15.44], [-3.18, 6.37, 15.44], [-3.18, 6.37, 17.7], [-4.78, 4.78, 17.7], [-4.78, 4.78, 19.95], [-3.18, 6.37, 19.95], [-3.18, 6.36, 22.17], [-4.78, 4.78, 22.16], [-1.58, 7.94, 24.4], [-3.18, 6.37, 24.4], [-3.2, 6.38, 26.62], [-4.78, 4.8, 26.58], [-4.78, 7.96, 6.55], [-3.18, 9.55, 6.52], [-6.37, 6.37, 8.72], [1.59, 1.59, 8.71], [-4.78, 7.96, 10.94], [0.0, 0.0, 10.94], [-6.37, 6.37, 13.19], [1.59, 1.59, 13.19], [-4.78, 7.96, 15.44], [-6.37, 6.37, 15.44], [-6.37, 6.37, 17.7], [-4.78, 7.96, 17.7], [-4.78, 7.96, 19.95], [-6.37, 6.37, 19.95], [-6.37, 6.37, 22.16], [1.59, 1.59, 22.15], [-4.77, 7.97, 24.38], [0.0, 0.0, 24.38], [0.01, 0.01, 26.48], [1.61, 1.61, 26.54], [1.59, 4.78, 6.55], [0.0, 3.18, 6.52], [0.0, 3.18, 8.72], [1.59, 4.78, 8.71], [-1.59, 1.59, 10.94], [0.0, 3.18, 10.94], [0.0, 3.18, 13.19], [-1.59, 1.59, 13.19], [1.59, 4.78, 15.44], [0.0, 3.18, 15.44], [0.0, 3.18, 17.7], [-1.59, 1.59, 17.7], [-1.59, 1.59, 19.95], [0.0, 3.18, 19.95], [-0.0, 3.19, 22.17], [-1.59, 1.59, 22.16], [1.57, 4.79, 24.4], [0.0, 3.19, 24.4], [0.01, 3.16, 26.62], [-1.57, 1.59, 26.58], [-1.8, 2.45, 47.24], [-2.41, 3.96, 46.27], [-0.59, 3.66, 45.44], [-0.09, 6.27, 44.75], [0.28, 4.53, 43.9], [-1.45, 4.92, 43.03], [-1.98, 2.27, 42.44], [-2.38, 3.99, 41.55], [-0.67, 3.57, 40.66], [-0.14, 6.23, 40.12], [0.28, 4.52, 39.22], [-1.43, 4.94, 38.32], [-1.96, 2.29, 37.79], [-2.38, 3.99, 36.89], [-0.67, 3.57, 35.99], [-0.14, 6.23, 35.46], [0.28, 4.52, 34.56], [-1.4, 4.97, 33.62], [-1.92, 2.27, 33.13], [-2.38, 3.99, 32.3], [-0.76, 3.53, 31.2], [-0.27, 6.1, 31.11], [0.33, 4.6, 29.97], [-0.42, 5.95, 28.78], [-3.92, 4.57, 47.24], [-4.54, 6.08, 46.27], [-2.71, 5.78, 45.44], [-2.22, 8.4, 44.75], [-1.84, 6.65, 43.9], [-3.57, 7.04, 43.03], [-4.1, 4.39, 42.44], [-4.5, 6.12, 41.55], [-2.79, 5.7, 40.66], [-2.26, 8.35, 40.12], [-1.85, 6.65, 39.22], [-3.55, 7.07, 38.32], [-4.09, 4.41, 37.79], [-4.5, 6.12, 36.89], [-2.79, 5.7, 35.99], [-2.26, 8.35, 35.46], [-1.85, 6.65, 34.56], [-3.53, 7.07, 33.58], [-4.1, 4.45, 33.13], [-4.53, 6.11, 32.2], [-2.84, 5.6, 31.2], [-2.3, 8.44, 30.62], [-1.77, 6.7, 29.97], [-3.37, 6.94, 28.9], [-6.04, 6.69, 47.24], [-0.29, 1.83, 46.27], [1.54, 1.54, 45.44], [2.03, 4.15, 44.75], [-3.97, 8.77, 43.9], [0.67, 2.8, 43.03], [0.14, 0.15, 42.44], [-0.25, 1.87, 41.55], [-4.91, 7.82, 40.66], [1.98, 4.1, 40.12], [2.4, 2.4, 39.22], [0.69, 2.82, 38.32], [0.16, 0.16, 37.79], [-0.25, 1.87, 36.89], [-4.91, 7.82, 35.99], [1.98, 4.1, 35.46], [2.4, 2.4, 34.56], [0.7, 2.84, 33.58], [-6.23, 6.51, 33.07], [-0.26, 1.84, 32.2], [-4.93, 7.8, 31.25], [2.07, 4.07, 30.62], [2.21, 2.21, 29.69], [0.57, 3.0, 28.91]], "relaxed_positions_A": [[-1.59, 4.78, 6.55], [0.0, 6.37, 6.52], [-3.18, 3.18, 8.72], [-1.59, 4.78, 8.71], [-1.59, 4.78, 10.94], [-3.18, 3.18, 10.94], [-3.18, 3.18, 13.19], [-1.59, 4.78, 13.19], [-1.59, 4.78, 15.44], [-3.18, 3.18, 15.44], [-3.18, 3.18, 17.7], [-1.59, 4.78, 17.7], [-1.59, 4.78, 19.95], [-3.18, 3.18, 19.95], [-0.01, 6.36, 22.19], [-1.6, 4.76, 22.17], [-1.61, 4.76, 24.43], [-0.03, 6.34, 24.4], [-3.19, 3.18, 26.61], [-1.66, 4.7, 26.55], [-1.59, 7.96, 6.55], [-3.18, 6.37, 6.52], [-3.18, 6.37, 8.72], [-1.59, 7.96, 8.71], [-4.78, 4.78, 10.94], [-3.18, 6.37, 10.94], [-3.18, 6.37, 13.19], [-4.78, 4.78, 13.19], [-1.59, 7.96, 15.44], [-3.18, 6.37, 15.44], [-3.18, 6.37, 17.7], [-4.78, 4.78, 17.7], [-4.78, 4.78, 19.95], [-3.18, 6.37, 19.95], [-3.19, 6.36, 22.2], [-4.79, 4.78, 22.18], [-1.6, 7.94, 24.44], [-3.21, 6.38, 24.44], [-3.18, 6.32, 26.68], [-4.77, 4.78, 26.63], [-4.78, 7.96, 6.55], [-3.18, 9.55, 6.52], [-6.37, 6.37, 8.72], [1.59, 1.59, 8.71], [-4.78, 7.96, 10.94], [0.0, 0.0, 10.94], [-6.37, 6.37, 13.19], [1.59, 1.59, 13.19], [-4.78, 7.96, 15.44], [-6.37, 6.37, 15.44], [-6.37, 6.37, 17.7], [-4.78, 7.96, 17.7], [-4.78, 7.96, 19.95], [-6.37, 6.37, 19.95], [-6.38, 6.36, 22.18], [1.58, 1.58, 22.21], [-4.8, 7.94, 24.43], [-0.02, -0.02, 24.47], [-0.02, -0.02, 26.58], [1.53, 1.53, 26.8], [1.59, 4.78, 6.55], [0.0, 3.18, 6.52], [0.0, 3.18, 8.72], [1.59, 4.78, 8.71], [-1.59, 1.59, 10.94], [0.0, 3.18, 10.94], [0.0, 3.18, 13.19], [-1.59, 1.59, 13.19], [1.59, 4.78, 15.44], [0.0, 3.18, 15.44], [0.0, 3.18, 17.7], [-1.59, 1.59, 17.7], [-1.59, 1.59, 19.95], [0.0, 3.18, 19.95], [-0.01, 3.18, 22.2], [-1.59, 1.58, 22.18], [1.57, 4.77, 24.44], [0.01, 3.16, 24.44], [-0.05, 3.19, 26.68], [-1.59, 1.6, 26.63], [-1.29, 2.95, 46.99], [-1.91, 4.46, 46.01], [-0.08, 4.16, 45.19], [0.41, 6.78, 44.5], [0.78, 5.03, 43.65], [-0.95, 5.42, 42.77], [-1.47, 2.77, 42.19], [-1.87, 4.5, 41.3], [-0.16, 4.08, 40.4], [0.36, 6.73, 39.87], [0.78, 5.03, 38.97], [-0.93, 5.45, 38.07], [-1.46, 2.79, 37.54], [-1.87, 4.5, 36.64], [-0.16, 4.08, 35.74], [0.36, 6.73, 35.21], [0.78, 5.03, 34.31], [-0.95, 5.42, 33.47], [-1.47, 2.75, 32.83], [-1.85, 4.52, 32.02], [-0.09, 4.18, 31.18], [0.47, 6.84, 30.54], [0.87, 4.99, 29.69], [-0.5, 5.87, 28.66], [-3.42, 5.07, 46.99], [-4.03, 6.58, 46.01], [-2.2, 6.29, 45.19], [-1.71, 8.9, 44.5], [-1.34, 7.15, 43.65], [-3.07, 7.54, 42.77], [-3.6, 4.9, 42.19], [-4.0, 6.62, 41.3], [-2.29, 6.2, 40.4], [-1.76, 8.85, 39.87], [-1.34, 7.15, 38.97], [-3.05, 7.57, 38.07], [-3.58, 4.91, 37.54], [-4.0, 6.62, 36.64], [-2.29, 6.2, 35.74], [-1.76, 8.85, 35.21], [-1.34, 7.15, 34.31], [-3.08, 7.55, 33.41], [-3.62, 4.9, 32.83], [-4.0, 6.63, 31.93], [-2.19, 6.28, 31.18], [-1.66, 9.05, 30.26], [-1.38, 7.23, 29.69], [-3.11, 7.03, 28.83], [-5.54, 7.2, 46.99], [0.22, 2.34, 46.01], [2.04, 2.04, 45.19], [2.53, 4.66, 44.5], [-3.46, 9.28, 43.65], [1.18, 3.3, 42.77], [0.65, 0.65, 42.19], [0.25, 2.37, 41.3], [-4.41, 8.32, 40.4], [2.49, 4.61, 39.87], [2.9, 2.9, 38.97], [1.2, 3.32, 38.07], [0.66, 0.67, 37.54], [0.25, 2.37, 36.64], [-4.41, 8.32, 35.74], [2.49, 4.61, 35.21], [2.9, 2.9, 34.31], [1.18, 3.29, 33.41], [-5.73, 7.01, 32.82], [0.26, 2.37, 31.93], [-4.43, 8.31, 30.97], [2.68, 4.71, 30.26], [1.44, 1.44, 29.1], [0.66, 3.25, 28.83]], "largest_force_eV_per_A": 0.061}, "notes_on_the_results": {"warnings": ["The joined cell has rearranged, moving an atom of Mg in MgF₂ by 2.1 Å, and another search could end elsewhere."]}, "run_times": ["structure search with the learned potential PET-MAD and D3 (152 atoms): 207 s on 16 vCPUs (AMD EPYC).", "r²SCAN+rVV10 potentials and edges of a bulk crystal in our DFT code, 2 runs (2 to 6 atoms): 3 s each on 16 vCPUs (AMD EPYC).", "HSE06 band edges of a bulk crystal in our DFT code, 2 runs (2 to 6 atoms): 4 to 5 s each on 16 vCPUs (AMD EPYC, Intel Xeon).", "r²SCAN+rVV10 relaxation of a slab in our DFT code, 3 runs (72 to 152 atoms): 36 to 826 s each on 16 vCPUs (AMD EPYC).", "r²SCAN+rVV10 single point of a slab in our DFT code, 3 runs (72 to 152 atoms): 37 to 438 s each on 16 vCPUs (AMD EPYC, Intel Xeon)."]}